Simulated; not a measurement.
{"material": "Im-3m V(110) on R-3m BaNiF₆(11-20)", "family": "metals on semiconductors and insulators", "design": {"substrate": "BaNiF6", "film": "V", "fit": 1}, "method": "One abrupt interface between two stoichiometric slabs in vacuum, at 0 K, with the film strained to the substrate. Indices are on the axes of each space group's standard setting. Each crystal was relaxed beforehand in r²SCAN+rVV10 in VASP. The learned potential PET-MAD ranked its faces and endings, and with D3 chose the arrangement, and but for magnetic metals and some other magnets set the film's thinning and inner displacements and each slab's far face, which DFT holds as they are. r²SCAN+rVV10 in our DFT code (PAW, 480 eV, dipole correction) relaxed up to 6 Å on each side of the interface, and the same atoms of each slab alone, for up to three pairs of endings. The values are those of the pair with the highest work of separation less the cost of its two cuts, which is the potential's less what the bare slabs gain in DFT. Band edges are those of the unstrained bulk crystals in HSE06, plus any spin–orbit shift from r²SCAN in VASP, lined up by the atoms' potentials in each slab's middle, and followed to the interface along any field there.", "check_against_measurements": {"summary": "The barriers were compared with published measurements on 249 pairs, whatever face was measured and with a pair's two barriers related by its measured gap, and were 0.45 eV off for electrons and 0.53 for holes (root mean square), with the largest misses on wide gaps. Their differences between two substrates under one metal beat predicting none, though for electrons only narrowly without the gaps of over 5 eV, but those between two metals on one substrate didn't: they were 0.44 eV off against 0.38, though 70% of those measured at 0.2 eV or more had the right sign. The works were compared with those of 62 pairs, mostly from liquid drops on ceramics or glass and then raised by 28% (the median by which the solid metals' calculated surface energies exceed their liquids' measured surface tensions), and were 0.76 J/m² too high on average, most of all on nitrides, SiC and diamond, and their differences were worse than predicting none (1.04 against 0.54 J/m²). The dipole is unchecked. Where two metals' barriers were calculated to differ by 0.65 eV or more, the measured difference was typically a third of that, so a ranking of metals is the calculation's, and may not hold in real contacts. The 25 electron barriers that were calculated at 0.6 eV or less, with 1.5 eV or more for holes, were 0.5 eV too low on average. About a fifth of the library was added after this comparison: most of its magnets, ordered alloys and semimetals, every crystal of over 24 atoms, and those with Pr, Nd or a noble gas. Eleven electron barriers with those metals, seven of them Cr's, were then 0.77 eV off, or 0.43 without Cr on BN, which was 2.2 eV too low. Three more were stopped unfinished.", "properties": {"electron barrier": {"bar": "missed, with an error in a change of substrate of 0.63 eV, against a bar of 0.40 and 1.31 for predicting no change", "least_change_taken_as_resolved": "0.65 eV"}, "hole barrier": {"bar": "missed, with an error in a change of substrate of 0.80 eV, against a bar of 0.40 and 1.71 for predicting no change", "least_change_taken_as_resolved": "0.8 eV"}}, "failed": {"a barrier's change between two metals on one substrate": "an error of 0.44 eV, against a bar of 0.40 and 0.38 for predicting no change", "work of separation": "an error in a change of 1.04 J/m², against a bar of 0.45 and 0.54 for predicting no change"}}, "known_limit": "Against measurements of liquid metals on crystals with a gap, this method's works of separation did worse than predicting no change. They are those of ideal, clean faces, and can be many times the measured ones, above all on diamond, SiC and nitrides.", "warnings": ["V is taken to have no magnetic order, and so has no spin here, whether or not r²SCAN would give it a moment.", "Nothing tests how far the two crystals would react in time, or whether this interface could be grown. Other faces, endings or oxygen contents can give very different values."], "caution": "Some of these results are doubtful; see the notes after them.", "substrate": {"formula": "BaNiF6", "space_group": "R-3m", "lattice_lengths_A": [7.248, 7.248, 6.913], "face": "(11-20)", "cells_in_the_ending": 1, "outer_planes_before_relaxing": "F₂, BaNiF₂ at 1.2 Å, F₂ at 2.5 Å", "on_the_relaxed_bare_face": "each element's outermost atom lies at a depth of 0.0 Å for F, 1.2 Å for Ni and 1.4 Å for Ba", "hse06_gap_eV": 3.98, "r2scan_rvv10_gap_without_spin_orbit_coupling_eV": 2.13, "spin_orbit_coupling_included": true, "bare_ionisation_energy_eV": 10.59, "bare_electron_affinity_eV": 6.61}, "film": {"formula": "V", "space_group": "Im-3m", "lattice_lengths_A": [2.979, 2.979, 2.979], "face": "(110)", "cells_in_the_ending": 1, "outer_planes_before_relaxing": "V, V at 2.1 Å", "note": "The lattice lengths are the unstrained crystal's, and the bare levels the strained film's.", "bare_work_function_eV": 4.96}, "fit": "14 cells of V(110) on 3 of BaNiF₆(11-20), with [2-2-1] along [2-201], in 86.8 Å² and 204 atoms; the film is strained by +3.4% and −4.4% in the plane and +0.9% along its normal", "values": {"electron_barrier_eV": 0.52, "hole_barrier_eV": 3.46, "work_of_separation_J_per_m2": 4.33, "shortest_distance_across_A": 1.85, "interface_dipole_eV": -2.17}, "standard_errors": {"electron_barrier_eV": 0.2, "hole_barrier_eV": 0.2, "interface_dipole_eV": 0.2}, "definitions": {"electron_barrier_eV": "The substrate's conduction edge less the Fermi level.", "hole_barrier_eV": "The Fermi level less the substrate's valence edge.", "work_of_separation_J_per_m2": "The energy to part the interface into two relaxed slabs, with the film still strained.", "shortest_distance_across_A": "The shortest distance between an atom of the substrate and one of the film.", "interface_dipole_eV": "How far joining raises the film's levels against the substrate's, from where a common vacuum level puts them.", "standard_errors": "Rough allowances for tied endings, a field in a slab, charge in r²SCAN's bands or a semimetal's gap on the k-mesh. They aren't statistical, and leave out the method's own error."}, "search": ["the learned potential PET-MAD, with D3's dispersion, relaxed 32 placings, and has a work of separation of 4.81 J/m² for this one", "BaNiF₆ ends, before relaxing and in one cell of its face, in F₂, BaNiF₂ at 1.2 Å, F₂ at 2.5 Å"], "other_endings": [], "bonding": "shortest distance across 1.85 Å (V–F, the film's atom first); contacts within 1.17 times their covalent radii and 0.7 Å of both atoms' shortest: V–F 30.0 per nm² at 1.85–2.36 Å", "structure": {"cell_A": [[-6.219, 6.056, 0.0], [-8.112, -6.056, 0.0], [0.0, 0.0, 43.2]], "symbols": "F F Ba Ni F F F F F F Ba Ni F F F F F F Ba Ni F F F F F F Ba Ni F F F F F F Ba Ni F F F F F F Ba Ni F F F F F F Ba Ni F F F F F F Ba Ni F F F F F F Ba Ni F F F F F F Ba Ni F F F F F F Ba Ni F F F F F F Ba Ni F F F F F F Ba Ni F F F F F F Ba Ni F F F F F F Ba Ni F F F F V V V V V V V V V V V V V V V V V V V V V V V V V V V V V V V V V V V V V V V V V V V V V V V V V V V V V V V V V V V V V V V V V V V V V V V V V V V V V V V V V V V V", "substrate_atoms": 120, "positions_from_the_learned_potential_A": [[-6.79, 3.67, 6.77], [-9.02, 2.41, 6.8], [-4.78, 0.01, 8.14], [-7.89, 3.03, 8.0], [-7.11, 1.43, 7.96], [-2.44, -1.41, 8.0], [-8.99, 2.43, 9.28], [-6.75, 3.63, 9.26], [-6.05, 0.59, 10.49], [-3.52, -0.57, 10.5], [-4.06, -3.02, 11.69], [-2.39, 0.0, 11.74], [-7.86, 4.45, 11.71], [-7.91, 1.62, 11.73], [-3.53, -0.58, 12.97], [-6.03, 0.58, 12.97], [-6.75, 3.61, 14.12], [-9.02, 2.44, 14.12], [-4.78, -0.0, 15.36], [-7.89, 3.03, 15.36], [-7.15, 1.41, 15.36], [-2.41, -1.41, 15.36], [-9.02, 2.44, 16.59], [-6.75, 3.61, 16.59], [-6.03, 0.58, 17.74], [-3.53, -0.58, 17.74], [-4.06, -3.03, 18.8], [-2.38, -0.02, 18.98], [-7.8, 4.45, 19.0], [-7.95, 1.6, 19.04], [-3.46, -0.72, 20.28], [-6.07, 0.66, 20.3], [-6.9, 3.73, 21.69], [-9.01, 2.26, 21.79], [-9.66, -0.13, 22.23], [-7.78, 2.83, 22.96], [-6.38, 1.05, 24.09], [-2.85, -1.77, 24.61], [-8.89, 1.83, 24.32], [-6.6, 3.77, 24.25], [-10.13, -2.38, 6.77], [-4.24, 2.41, 6.8], [-8.11, -6.05, 8.14], [-11.22, -3.02, 8.0], [-2.33, 1.43, 7.96], [-12.0, -1.41, 8.0], [-4.21, 2.43, 9.28], [-10.08, -2.43, 9.26], [-1.27, 0.59, 10.49], [-13.08, -0.57, 10.5], [-5.5, 3.03, 11.69], [-11.94, 0.0, 11.74], [-11.2, -1.61, 11.71], [-3.13, 1.62, 11.73], [-13.08, -0.58, 12.97], [-1.25, 0.58, 12.97], [-10.08, -2.44, 14.12], [-4.25, 2.44, 14.12], [-6.22, 6.06, 15.36], [-3.11, 3.03, 15.36], [-2.37, 1.41, 15.36], [-11.96, -1.41, 15.36], [-4.25, 2.44, 16.59], [-10.08, -2.44, 16.59], [-1.25, 0.58, 17.74], [-13.08, -0.58, 17.74], [-5.5, 3.03, 18.79], [-11.95, 0.02, 18.98], [-11.14, -1.58, 19.08], [-3.19, 1.58, 19.08], [-13.04, -0.65, 20.31], [-1.3, 0.64, 20.32], [-9.98, -2.64, 21.65], [-4.35, 2.66, 21.65], [-4.65, 0.15, 22.24], [-11.22, -3.02, 22.87], [-2.37, 0.91, 24.58], [-11.95, -0.89, 24.58], [-4.3, 2.62, 24.26], [-10.03, -2.6, 24.25], [-5.35, -2.38, 6.77], [-7.57, -3.64, 6.8], [-9.55, 0.01, 8.14], [-6.44, -3.02, 8.0], [-11.89, 1.43, 7.96], [-7.22, -1.41, 8.0], [-7.55, -3.63, 9.28], [-5.31, -2.43, 9.26], [-10.82, 0.59, 10.49], [-8.3, -0.57, 10.5], [-8.83, -3.02, 11.69], [-7.17, 0.0, 11.74], [-6.42, -1.61, 11.71], [-6.47, -4.44, 11.73], [-8.3, -0.58, 12.97], [-10.81, 0.58, 12.97], [-5.31, -2.44, 14.12], [-7.58, -3.61, 14.12], [-9.55, -0.0, 15.36], [-6.44, -3.03, 15.36], [-11.92, 1.41, 15.36], [-7.19, -1.41, 15.36], [-7.58, -3.61, 16.59], [-5.31, -2.44, 16.59], [-10.81, 0.58, 17.74], [-8.3, -0.58, 17.74], [-8.83, -3.03, 18.79], [-7.16, -0.0, 18.98], [-6.38, -1.6, 19.03], [-6.53, -4.45, 19.0], [-8.26, -0.67, 20.29], [-10.88, 0.72, 20.28], [-5.32, -2.24, 21.78], [-7.43, -3.69, 21.68], [-14.31, 0.01, 22.27], [-6.55, -2.8, 22.95], [-11.48, 1.79, 24.62], [-7.96, -1.01, 24.1], [-7.73, -3.73, 24.24], [-5.46, -1.78, 24.3], [-12.42, -0.86, 36.43], [-11.7, 0.44, 34.44], [-12.42, -0.85, 32.29], [-11.69, 0.45, 30.2], [-12.4, -0.89, 28.08], [-11.66, 0.44, 26.07], [-6.93, 4.76, 36.43], [-8.11, -6.05, 34.44], [-6.93, 4.77, 32.29], [-8.11, -6.04, 30.19], [-6.95, 4.75, 28.08], [-8.11, -6.05, 26.39], [-11.22, -3.02, 36.43], [-10.51, -1.72, 34.44], [-11.22, -3.01, 32.29], [-10.51, -1.73, 30.16], [-11.22, -3.02, 27.99], [-10.48, -1.7, 26.01], [-5.74, 2.6, 36.43], [-5.02, 3.9, 34.44], [-5.74, 2.61, 32.29], [-5.02, 3.91, 30.18], [-5.71, 2.61, 28.03], [-5.02, 3.85, 25.84], [-8.36, 2.17, 36.43], [-7.65, 3.47, 34.44], [-8.36, 2.18, 32.29], [-7.65, 3.47, 30.15], [-8.33, 2.16, 28.0], [-7.58, 3.55, 25.98], [-10.99, 1.73, 36.43], [-4.06, -3.02, 34.44], [-10.99, 1.74, 32.29], [-4.06, -3.02, 30.15], [-10.95, 1.74, 28.05], [-10.26, 3.03, 25.86], [-7.4, -4.75, 36.43], [-6.68, -3.45, 34.44], [-7.4, -4.74, 32.29], [-6.68, -3.44, 30.15], [-7.38, -4.73, 28.08], [-6.75, -3.54, 25.98], [-1.91, 0.87, 36.43], [-9.31, -3.89, 34.44], [-1.91, 0.88, 32.29], [-9.32, -3.88, 30.18], [-1.92, 0.91, 28.07], [-9.3, -3.83, 25.83], [-4.54, 0.44, 36.43], [-3.82, 1.74, 34.44], [-4.54, 0.45, 32.29], [-3.82, 1.75, 30.16], [-4.55, 0.45, 28.07], [-3.85, 1.72, 26.0], [-7.17, 0.0, 36.43], [-6.45, 1.3, 34.44], [-7.17, 0.01, 32.29], [-6.44, 1.32, 30.18], [-7.16, 0.0, 28.06], [-6.37, 1.24, 25.92], [-9.79, -0.43, 36.43], [-9.08, 0.87, 34.44], [-9.79, -0.42, 32.29], [-9.06, 0.88, 30.17], [-9.77, -0.44, 28.07], [-8.99, 0.87, 26.07], [-3.34, -1.73, 36.43], [-2.63, -0.43, 34.44], [-3.34, -1.72, 32.29], [-2.65, -0.42, 30.19], [-3.37, -1.73, 28.05], [-2.66, -0.43, 26.06], [-5.97, -2.16, 36.43], [-5.25, -0.86, 34.44], [-5.97, -2.15, 32.29], [-5.27, -0.86, 30.17], [-5.99, -2.15, 28.0], [-5.32, -0.86, 26.06], [-8.59, -2.59, 36.43], [-7.88, -1.29, 34.44], [-8.59, -2.58, 32.29], [-7.89, -1.29, 30.18], [-8.62, -2.6, 28.03], [-7.95, -1.24, 25.92]], "relaxed_positions_A": [[-6.79, 3.67, 6.77], [-9.02, 2.41, 6.8], [-4.78, 0.01, 8.14], [-7.89, 3.03, 8.0], [-7.11, 1.43, 7.96], [-2.44, -1.41, 8.0], [-8.99, 2.43, 9.28], [-6.75, 3.63, 9.26], [-6.05, 0.59, 10.49], [-3.52, -0.57, 10.5], [-4.06, -3.02, 11.69], [-2.39, 0.0, 11.74], [-7.86, 4.45, 11.71], [-7.91, 1.62, 11.73], [-3.53, -0.58, 12.97], [-6.03, 0.58, 12.97], [-6.75, 3.61, 14.12], [-9.02, 2.44, 14.12], [-4.78, 0.0, 15.36], [-7.89, 3.03, 15.36], [-7.15, 1.41, 15.36], [-2.41, -1.41, 15.36], [-9.02, 2.44, 16.59], [-6.75, 3.61, 16.59], [-6.03, 0.58, 17.74], [-3.53, -0.58, 17.74], [-4.06, -3.03, 18.86], [-2.37, -0.02, 19.01], [-7.79, 4.46, 19.01], [-7.96, 1.59, 19.06], [-3.45, -0.75, 20.33], [-6.07, 0.7, 20.35], [-6.89, 3.72, 21.62], [-9.03, 2.3, 21.76], [-9.63, -0.1, 22.25], [-7.79, 2.88, 22.9], [-6.45, 1.07, 24.02], [-2.82, -1.72, 24.56], [-8.88, 1.91, 24.35], [-6.58, 3.74, 24.2], [-10.13, -2.38, 6.77], [-4.24, 2.41, 6.8], [-8.11, -6.05, 8.14], [-11.22, -3.02, 8.0], [-2.33, 1.43, 7.96], [-12.0, -1.41, 8.0], [-4.21, 2.43, 9.28], [-10.08, -2.43, 9.26], [-1.27, 0.59, 10.49], [-13.08, -0.57, 10.5], [-5.5, 3.03, 11.69], [-11.94, 0.0, 11.74], [-11.2, -1.61, 11.71], [-3.13, 1.62, 11.73], [-13.08, -0.58, 12.97], [-1.25, 0.58, 12.97], [-10.08, -2.44, 14.12], [-4.25, 2.44, 14.12], [-6.22, 6.06, 15.36], [-3.11, 3.03, 15.36], [-2.37, 1.41, 15.36], [-11.96, -1.41, 15.36], [-4.25, 2.44, 16.59], [-10.08, -2.44, 16.59], [-1.25, 0.58, 17.74], [-13.08, -0.58, 17.74], [-5.5, 3.03, 18.87], [-11.96, 0.02, 19.01], [-11.15, -1.57, 19.09], [-3.18, 1.57, 19.09], [-13.04, -0.69, 20.38], [-1.29, 0.69, 20.39], [-10.0, -2.58, 21.62], [-4.33, 2.61, 21.62], [-4.68, 0.11, 22.25], [-11.22, -3.02, 22.83], [-2.34, 0.96, 24.55], [-11.98, -0.94, 24.55], [-4.32, 2.62, 24.22], [-10.01, -2.6, 24.22], [-5.35, -2.38, 6.77], [-7.57, -3.64, 6.8], [-9.55, 0.01, 8.14], [-6.44, -3.02, 8.0], [-11.89, 1.43, 7.96], [-7.22, -1.41, 8.0], [-7.55, -3.63, 9.28], [-5.31, -2.43, 9.26], [-10.82, 0.59, 10.49], [-8.3, -0.57, 10.5], [-8.83, -3.02, 11.69], [-7.17, 0.0, 11.74], [-6.42, -1.61, 11.71], [-6.47, -4.44, 11.73], [-8.3, -0.58, 12.97], [-10.81, 0.58, 12.97], [-5.31, -2.44, 14.12], [-7.58, -3.61, 14.12], [-9.55, 0.0, 15.36], [-6.44, -3.03, 15.36], [-11.92, 1.41, 15.36], [-7.19, -1.41, 15.36], [-7.58, -3.61, 16.59], [-5.31, -2.44, 16.59], [-10.81, 0.58, 17.74], [-8.3, -0.58, 17.74], [-8.84, -3.03, 18.87], [-7.16, -0.0, 19.01], [-6.37, -1.59, 19.05], [-6.54, -4.46, 19.02], [-8.26, -0.71, 20.35], [-10.88, 0.75, 20.33], [-5.31, -2.28, 21.75], [-7.44, -3.7, 21.62], [-14.32, 0.01, 22.29], [-6.54, -2.85, 22.9], [-11.51, 1.75, 24.57], [-7.88, -1.05, 24.02], [-7.74, -3.72, 24.2], [-5.44, -1.88, 24.33], [-12.42, -0.87, 36.43], [-11.7, 0.43, 34.44], [-12.42, -0.86, 32.3], [-11.69, 0.45, 30.21], [-12.38, -0.91, 28.09], [-11.69, 0.42, 26.02], [-6.93, 4.75, 36.43], [-8.11, -6.06, 34.44], [-6.93, 4.76, 32.3], [-8.11, -6.05, 30.22], [-6.95, 4.73, 28.09], [-8.11, -6.05, 26.41], [-11.22, -3.03, 36.43], [-10.5, -1.73, 34.44], [-11.22, -3.02, 32.3], [-10.5, -1.72, 30.16], [-11.22, -3.02, 27.99], [-10.46, -1.66, 25.95], [-5.73, 2.59, 36.43], [-5.02, 3.89, 34.44], [-5.73, 2.6, 32.3], [-5.01, 3.89, 30.19], [-5.71, 2.6, 28.02], [-5.03, 3.85, 25.82], [-8.36, 2.16, 36.43], [-7.65, 3.46, 34.44], [-8.36, 2.17, 32.3], [-7.65, 3.46, 30.15], [-8.34, 2.15, 28.01], [-7.6, 3.54, 25.92], [-10.99, 1.73, 36.43], [-4.05, -3.03, 34.44], [-10.99, 1.74, 32.3], [-4.05, -3.02, 30.16], [-10.96, 1.75, 28.04], [-10.27, 3.03, 25.86], [-7.4, -4.76, 36.43], [-6.68, -3.46, 34.44], [-7.4, -4.75, 32.3], [-6.68, -3.45, 30.15], [-7.37, -4.72, 28.09], [-6.73, -3.52, 25.92], [-1.91, 0.86, 36.43], [-9.31, -3.89, 34.44], [-1.91, 0.87, 32.3], [-9.32, -3.87, 30.19], [-1.94, 0.92, 28.09], [-9.29, -3.84, 25.82], [-4.54, 0.43, 36.43], [-3.82, 1.73, 34.44], [-4.54, 0.44, 32.3], [-3.82, 1.73, 30.16], [-4.54, 0.46, 28.1], [-3.86, 1.67, 25.95], [-7.16, -0.0, 36.43], [-6.45, 1.3, 34.44], [-7.16, 0.01, 32.3], [-6.44, 1.31, 30.18], [-7.16, 0.01, 28.05], [-6.35, 1.23, 25.86], [-9.79, -0.44, 36.43], [-9.08, 0.86, 34.44], [-9.79, -0.43, 32.3], [-9.06, 0.88, 30.18], [-9.78, -0.44, 28.1], [-9.06, 0.85, 26.07], [-3.34, -1.73, 36.43], [-2.62, -0.43, 34.44], [-3.34, -1.72, 32.3], [-2.64, -0.43, 30.21], [-3.37, -1.74, 28.04], [-2.64, -0.41, 26.02], [-5.97, -2.17, 36.43], [-5.25, -0.87, 34.44], [-5.97, -2.16, 32.3], [-5.26, -0.86, 30.18], [-5.98, -2.13, 28.01], [-5.26, -0.84, 26.06], [-8.59, -2.6, 36.43], [-7.88, -1.3, 34.44], [-8.59, -2.59, 32.3], [-7.88, -1.29, 30.18], [-8.61, -2.59, 28.02], [-7.98, -1.22, 25.86]], "largest_force_eV_per_A": 0.065}, "notes_on_the_results": {"warnings": ["The Fermi level has reached r²SCAN's own conduction band, whose carriers hold it back, so the barriers are less sure. The edges are read just behind the relaxed atoms.", "The joined cell has rearranged, moving an atom of F in BaNiF₆ by 2.0 Å, and another search could end elsewhere.", "The crystals have begun to react or mix, and the values include that. These atoms have lost at least half of their shortest bonds to their own crystal, and are bonded to the other: 6 F of BaNiF₆ (from Ni to V)."]}, "run_times": ["structure search with the learned potential PET-MAD and D3 (204 atoms): 987 s on 16 vCPUs (AMD EPYC).", "r²SCAN+rVV10 potentials and edges of a bulk crystal in our DFT code (8 atoms): 6 s on 16 vCPUs (AMD EPYC).", "HSE06 band edges of a bulk crystal in our DFT code (8 atoms): 9 s on 16 vCPUs (AMD EPYC).", "r²SCAN+rVV10 relaxation of a slab in our DFT code, 3 runs (84 to 204 atoms): 14 to 639 s each on 16 vCPUs (AMD EPYC).", "r²SCAN+rVV10 single point of a slab in our DFT code (204 atoms): 365 s on 60 vCPUs (AMD EPYC).", "r²SCAN+rVV10 single point of a slab in our DFT code, 2 runs (84 to 120 atoms): 38 to 120 s each on 16 vCPUs (AMD EPYC)."]}